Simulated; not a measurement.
{"formula": "Hf5S8", "space_group": "C2/m", "property": "orbital make-up of the electronic states", "method": {"name": "r²SCAN, with Löwdin's projections of the states", "program": "our DFT code", "known_error": "In our tests on 61 crystals, our DFT code and VASP agreed within 0.05 eV on a centre and 1 point on a share nine times in ten, but another choice of orbitals often changes a share by 10 to 60% of itself, and typically moves a centre by 0.1 eV, or by 0.3 for an early metal's d and 0.7 for a metal's p."}, "notes": ["Our DFT code projects the states on free atoms' orbitals, made orthogonal by Löwdin's method, and our own script averages over energy, so counts and shares are approximate.", "A shell's centre is the mean energy of the middle 80% of its filled states, over all its element's atoms, and its marks are the means around their 10% and 90% points. Its count includes its share of the bonds, so a formally empty shell has one too.", "Energies are from the Fermi level, and states are counted down to −17 eV. A shell may have gaps between its marks, so its centre is a mean and needn't be a level. Weight in a distant band can pull a mark far out, and the centre too.", "Densities of states are of both spins, and are converged to about 5%, except beside narrow peaks and in dips. Those at the Fermi level are averaged over about 0.1 eV, so beside a steep edge they take in its tail.", "The rest of the states lies in shells that aren't named, such as most elements' outer s, or in no orbital, as between the atoms. Most metals' empty p shells aren't projected on, so their neighbours' counts and shares take in part of that weight.", "These states are calculated without spin–orbit coupling, which would split Hf 5d."], "structure": {"cell": {"a": 12.107, "b": 7.203, "c": 8.622, "beta": 133.84}, "sites": [["Hf", "2a", 0, 0, 0], ["Hf", "4h", 0, 0.2611, 0.5], ["Hf", "4i", 0.2586, 0, 0.0077], ["S", "4i", 0.0353, 0, 0.3305], ["S", "4i", 0.4574, 0, 0.6657], ["S", "8j", 0.2084, 0.2478, 0.1707]], "relaxed_in": "r²SCAN", "starting_structure": "a guess, made by putting other elements into another crystal's structure, and relaxing or resizing it with learned potentials"}, "values": {"filled_shells": {"Hf 5d": {"electrons_per_atom": 2.8, "centre_eV": null, "lower_mark_eV": null, "upper_mark_eV": -0.5}, "S 3p": {"electrons_per_atom": 4.6, "centre_eV": -4.65, "lower_mark_eV": -6.4, "upper_mark_eV": -3.1}}, "states_at_the_fermi_level_per_eV_per_atom": 0.31, "mean_states_per_eV_per_atom_in_ranges_from_the_fermi_level": {"−1.5 to 0 eV": 0.21, "−0.3 to 0 eV": 0.27, "0 to 0.3 eV": 0.37, "0 to 1.5 eV": 0.61}, "shares_at_the_fermi_level_percent": {"Hf 5d": 78, "S 3p": 15, "the rest": 7}, "states_at_the_fermi_level_per_eV_per_atom_of_its_element": {"Hf 5d": 0.63, "S 3p": 0.075}}, "ground_state": {"method": "r²SCAN", "program": "our DFT code", "energy_above_hull_meV_per_atom": 29, "magnetic_order": "none"}, "notes_on_the_results": {"notes": ["Part of Hf 5d lies far down, among the s bands, which pull its lower mark down to −12.1 eV, and can pull its centre too, which comes out at −4.72 eV, so neither is given as a value.", "Within 1.5 eV of the Fermi level the density of states, per eV and atom and averaged over about 0.1 eV, is highest (0.95) at +1.15 eV. It stays above half of that from +0.28 to +1.43 eV. Unaveraged, it is under 0.002, as in a gap or a very light band, from about −2.17 to −1.47 eV.", "The remaining notes are on the crystal's structure and ground state.", "The crystal lies 29 meV per atom above another structure of this formula, one built by analogy with a form of InHf₄S₈, in space group R-3m."]}, "run_times": {"this_property": ["Our DFT code, r²SCAN single point with density of states (13 atoms, 7×7×7 k-mesh, 12×12×12 k-mesh for the density of states): 79 s on 16 vCPUs (AMD EPYC)."]}}